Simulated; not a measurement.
{"formula": "Zn3AsAt3", "space_group": "Pm", "property": "band gap", "method": {"name": "HSE06, without phonons or spin–orbit coupling, but for the values that name the coupling", "program": "dft", "known_error": "We have no test against measurement on compounds of Po or At, and in our tests on 56 of Tl, Pb or Bi, HSE06 without spin–orbit coupling missed the measured gap by 0.5 eV on average, and was usually too wide."}, "notes": ["The change that spin–orbit coupling makes to the gap is from HSE06 made self-consistent with it.", "In our tests on 16 gaps under 4 eV, HSE06 with the coupling was 0.2 eV narrower than measured on average, and it can be 1 eV narrower in an ionic crystal.", "The remaining notes are on the crystal's structure and ground state.", "Nearly all the compounds of At from which the hull is built are copies of like elements' compounds, so a missing competing phase is likelier than usual.", "Spin–orbit coupling, left out unless a result names it, is strong in At. In our r²SCAN tests it raised four astatides' formation energies by 0.2 eV per At atom, lowered KAtF₄'s by as much, and narrowed the astatides' gaps by up to 0.9 eV."], "values": {"band_gap_eV": 1.86, "gap_type": "direct", "valence_top_at": "Γ", "conduction_bottom_at": "Γ", "least_direct_gap_eV": 1.86, "band_gap_with_spin_orbit_eV": 1.14, "least_direct_gap_with_spin_orbit_eV": 1.14}, "structure": {"cell": {"a": 7.074, "b": 4.249, "c": 7.482, "beta": 90.11}, "sites": [["Zn", "1a", 0, 0, 0], ["Zn", "1a", 0.4607, 0, 0.7364], ["Zn", "1b", 0.028, 0.5, 0.592], ["As", "1a", 0.1253, 0, 0.7059], ["At", "1a", 0.6232, 0, 0.0628], ["At", "1b", 0.1363, 0.5, 0.2134], ["At", "1b", 0.626, 0.5, 0.5426]], "relaxed_in": "r²SCAN+rVV10", "starting_structure": "a guess, made by putting other elements into another crystal's structure, with its cell estimated from like compounds, by learned potentials and a fit to DFT's volumes"}, "ground_state": {"method": "r²SCAN+rVV10", "program": "dft", "energy_above_hull_meV_per_atom": 0, "band_gap_eV": 1.43, "band_gap_with_spin_orbit_eV": 0.8, "magnetic_order": "none"}, "run_times": {"this_property": ["HSE06 single point with band energies (7 atoms, 72 k-points, bands at 1 k-point): 76 s on 16 vCPUs (Intel Xeon).", "HSE06 single point (7 atoms, 18 k-points): 17 s on 16 vCPUs (Intel Xeon).", "HSE06+SOC single point (7 atoms, 18 k-points): 95 s on 16 vCPUs (AMD EPYC).", "Together these used 50 vCPU-minutes."]}}